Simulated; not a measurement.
{"material": "amorphous Al₆₀Si₄₀ oxynitride with 35% N", "family": "silicate, aluminate and oxynitride glasses", "design": {"Al": 60, "Mg": 0, "Sr": 0, "La": 0, "Y": 0, "Sc": 0, "Ta": 0, "Ti": 0, "nitrogen": 35}, "nominal_atomic_percent": {"Al": 24.52, "Si": 16.35, "O": 38.44, "N": 20.7}, "method": "One small cell of this glass, which a learned potential quenched from the melt. r²SCAN in the DFT code relaxed the atoms without spin, in a cell whose volume the potential had set, and HSE06 was run on the result. A gap lies between a cell's highest filled and lowest empty levels at Γ, so tail and defect states count. The formation energy is from the elements' crystals and O₂ and N₂ molecules, with no correction. The quench is many orders of magnitude faster than any real melt's, and the glass has no hydrogen or pores, so a deposited film may be denser or lighter. This composition may crystallise, unmix or lose nitrogen when it is really melted.", "check_against_measurements": "None of these values has been checked against measurements.", "atoms_in_the_cell": {"Al": 21, "N": 17, "O": 32, "Si": 13}, "shows_crystalline_order": false, "formation_energy_ev_per_atom": -2.293, "r2scan_gap_ev": 3.011, "hse06_gap_ev": 3.884, "relaxation": {"converged": true, "steps": 5, "energy_change_ev": -0.127, "largest_force_left_ev_per_angstrom": 0.066}, "structure_from_the_learned_potential": {"cubic_cell_side_angstrom": 9.896, "positions_angstrom": {"Al": [[3.446, 2.438, 4.845], [5.291, 5.521, 4.224], [7.599, 9.372, 8.027], [0.462, 8.364, 3.333], [2.554, 0.37, 2.774], [5.704, 0.733, 3.753], [3.039, 4.969, 5.675], [7.513, 2.401, 1.308], [8.241, 5.892, 4.3], [7.742, 3.213, 3.947], [1.852, 6.533, 7.755], [7.027, 5.576, 1.847], [0.322, 9.011, 8.55], [2.08, 3.286, 1.868], [8.718, 8.579, 1.25], [3.138, 8.045, 5.06], [9.122, 5.015, 8.115], [5.665, 8.076, 1.956], [6.081, 8.487, 5.337], [5.509, 2.991, 6.459], [0.22, 3.385, 5.7]], "N": [[0.266, 5.921, 6.987], [2.095, 8.9, 3.844], [0.433, 7.423, 1.636], [9.369, 1.774, 4.889], [3.657, 0.539, 8.703], [9.265, 9.732, 2.678], [4.409, 8.79, 6.146], [0.865, 0.927, 8.647], [1.626, 7.783, 9.017], [4.304, 1.674, 6.207], [5.439, 3.699, 8.1], [2.996, 5.183, 7.464], [2.289, 9.629, 1.05], [6.884, 0.197, 5.129], [8.607, 9.066, 9.447], [4.396, 4.854, 0.114], [6.564, 6.573, 5.154]], "O": [[8.336, 1.07, 7.348], [3.082, 6.94, 1.339], [5.656, 1.968, 0.332], [8.962, 4.386, 4.821], [1.986, 3.542, 5.215], [5.429, 8.834, 3.495], [5.246, 6.225, 2.318], [1.87, 7.511, 6.162], [8.438, 2.217, 9.711], [7.066, 2.738, 5.637], [5.301, 6.413, 7.82], [9.506, 7.249, 4.585], [7.569, 5.334, 7.46], [6.745, 4.663, 3.48], [8.699, 5.613, 2.495], [4.585, 4.015, 5.166], [7.278, 7.447, 1.624], [2.537, 2.328, 0.512], [6.797, 4.066, 0.863], [1.083, 4.647, 1.595], [6.639, 1.972, 2.887], [7.047, 8.066, 7.034], [9.661, 3.278, 7.548], [5.956, 0.266, 8.143], [9.604, 8.701, 6.886], [3.685, 6.308, 4.662], [3.431, 4.303, 2.529], [8.87, 2.684, 2.49], [9.178, 5.457, 9.81], [1.409, 1.868, 2.917], [3.945, 1.367, 3.476], [5.368, 9.295, 0.776]], "Si": [[3.862, 5.539, 1.559], [1.912, 7.973, 0.76], [2.254, 0.912, 9.651], [9.877, 5.755, 1.339], [0.21, 7.361, 6.146], [5.54, 3.577, 9.759], [9.376, 1.873, 8.465], [6.649, 6.496, 6.915], [4.428, 5.115, 8.286], [5.114, 0.513, 9.564], [4.358, 0.265, 7.104], [7.954, 1.273, 5.722], [9.678, 1.383, 3.207]]}}, "structure_relaxed_by_dft": {"cubic_cell_side_angstrom": 9.896, "positions_angstrom": {"Al": [[3.455, 2.44, 4.869], [5.281, 5.517, 4.232], [7.588, 9.343, 8.04], [0.467, 8.385, 3.331], [2.559, 0.366, 2.78], [5.7, 0.737, 3.766], [3.033, 4.994, 5.708], [7.515, 2.393, 1.303], [8.246, 5.903, 4.301], [7.771, 3.203, 3.947], [1.857, 6.508, 7.779], [7.019, 5.576, 1.86], [0.306, 8.991, 8.532], [2.065, 3.286, 1.852], [8.722, 8.589, 1.25], [3.136, 8.068, 5.073], [9.104, 5.013, 8.119], [5.656, 8.08, 1.965], [6.087, 8.487, 5.34], [5.515, 2.986, 6.478], [0.221, 3.435, 5.726]], "N": [[0.275, 5.876, 6.972], [2.089, 8.925, 3.877], [0.428, 7.444, 1.632], [9.352, 1.829, 4.869], [3.66, 0.527, 8.707], [9.272, 9.755, 2.661], [4.423, 8.794, 6.14], [0.857, 0.906, 8.653], [1.614, 7.774, 9.021], [4.318, 1.674, 6.228], [5.442, 3.708, 8.109], [2.982, 5.146, 7.496], [2.276, 9.645, 1.057], [6.914, 0.181, 5.099], [8.601, 9.023, 9.439], [4.404, 4.873, 0.111], [6.561, 6.57, 5.147]], "O": [[8.339, 1.035, 7.336], [3.079, 6.945, 1.33], [5.662, 1.97, 0.337], [8.954, 4.39, 4.809], [2.001, 3.55, 5.231], [5.396, 8.85, 3.485], [5.229, 6.225, 2.322], [1.894, 7.472, 6.175], [8.428, 2.209, 9.698], [7.066, 2.729, 5.643], [5.277, 6.412, 7.784], [9.52, 7.241, 4.578], [7.559, 5.33, 7.449], [6.743, 4.66, 3.485], [8.698, 5.604, 2.491], [4.591, 4.032, 5.2], [7.262, 7.437, 1.635], [2.521, 2.352, 0.479], [6.794, 4.069, 0.863], [1.098, 4.672, 1.578], [6.644, 1.967, 2.89], [7.051, 8.06, 7.022], [9.635, 3.27, 7.555], [5.954, 0.259, 8.145], [9.624, 8.664, 6.869], [3.682, 6.308, 4.666], [3.431, 4.299, 2.51], [8.881, 2.694, 2.467], [9.179, 5.479, 9.806], [1.411, 1.872, 2.905], [3.935, 1.377, 3.494], [5.399, 9.31, 0.783]], "Si": [[3.844, 5.542, 1.55], [1.908, 7.991, 0.753], [2.252, 0.919, 9.643], [9.882, 5.775, 1.337], [0.239, 7.331, 6.133], [5.533, 3.581, 9.761], [9.379, 1.853, 8.457], [6.644, 6.497, 6.916], [4.429, 5.11, 8.281], [5.112, 0.511, 9.564], [4.384, 0.252, 7.116], [7.965, 1.271, 5.712], [9.686, 1.402, 3.199]]}}, "run_times": ["a learned potential's quench at 7 K/ps in LAMMPS, 4 melts to a run, 4 runs (399 to 401 atoms): 3,792 to 5,922 s each on 4 vCPUs (AMD EPYC, Intel Xeon).", "a learned potential's quench of 6 small cells in LAMMPS (83 atoms): 231 s on 4 vCPUs (Intel Xeon).", "r²SCAN relaxation, 6 runs (81 to 83 atoms): 14 to 33 s each on 16 vCPUs (AMD EPYC, Intel Xeon).", "r²SCAN single point, 6 runs (81 to 83 atoms): 6 to 9 s each on 16 vCPUs (AMD EPYC, Intel Xeon).", "HSE06 single point, 6 runs (81 to 83 atoms): 11 to 21 s each on 16 vCPUs (AMD EPYC, Intel Xeon)."]}